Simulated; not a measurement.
{"series": "Adsorption of InMe3 on H-ended Ge", "what_changes": "the face", "about": "These values are gathered from the members' own records, and the series may have further members that aren't given here. A pair of members is compared in the methods that have both. The methods disagree on it if two put it in opposite orders, each by more than any stated margin, and it's otherwise too close to tell if one is within that margin. Signs are counted likewise. A percentage is null where the mean size is within the margin. Agreement between methods doesn't show that they're right.", "quantities": [{"quantity": "adsorption energy, in eV", "methods_and_checks": ["Plane-wave PAW DFT, with one adsorbate in a periodic slab's cell. A learned potential proposed the poses, r²SCAN+rVV10 relaxed the best, and the other functionals took its lowest structure, which they relaxed again on metals and left as it was elsewhere, so another form may be lower in them. Each value is for the lowest structure found in which the adsorbate stays whole, counted from the clean slab and the free adsorbate, and is negative for binding. A member that reacted in every start, or in effect in its lowest structure, is missing. Reactions weren't searched for and no barrier was calculated, so a member with no remark on a lower product may be only metastable too. Members can also differ in their cell, as each one's coverage shows, and unlike surfaces in their slab's thickness and in how fully they're ended."], "members": [{"member": "Ge(100)-(2×1), with one H on each dimer atom", "note": "0.8 per nm²; In partly bonded to the surface's H at 2.21 Å; the search also met a lower product of a reaction, at -0.91 eV in r²SCAN+rVV10; its class is unchecked against measurements", "r²SCAN+rVV10": -0.56, "rev-vdW-DF2": -0.47, "RPBE-D3": -0.45, "HSE06-D3": -0.69, "ωB97M-V": -0.6}, {"member": "Ge(110), with one H on each top Ge atom", "note": "0.7 per nm²; In partly bonded to the surface's H at 2.33 Å; its class is unchecked against measurements", "r²SCAN+rVV10": -0.49, "rev-vdW-DF2": -0.44, "RPBE-D3": -0.45, "HSE06-D3": -0.6, "ωB97M-V": -0.5}, {"member": "Ge(111), with one H on each top Ge atom", "note": "0.8 per nm²; In partly bonded to the surface's H at 2.24 Å; the search also met a lower product of a reaction, at -1.64 eV in r²SCAN+rVV10; its class is unchecked against measurements", "r²SCAN+rVV10": -0.43, "rev-vdW-DF2": -0.4, "RPBE-D3": -0.41, "HSE06-D3": -0.58, "ωB97M-V": -0.44}], "agreement": {"margin": 0.05, "all methods": {"on_each_member's_sign": {"agree": 3, "disagree": 0}, "on_each_pair's_order": {"agree": 0, "disagree": 0, "too_close_to_tell": 3}}, "rev-vdW-DF2 against r²SCAN+rVV10": {"on_each_member's_sign": {"agree": 3, "disagree": 0}, "on_each_pair's_order": {"agree": 1, "disagree": 0, "too_close_to_tell": 2}, "mean_difference": 0.0567, "mean_absolute_difference_as_percent_of_the_mean_size": 11.5, "mean_absolute_difference_in_changes_between_members_as_percent_of_their_mean_size": 46.2}, "RPBE-D3 against r²SCAN+rVV10": {"on_each_member's_sign": {"agree": 3, "disagree": 0}, "on_each_pair's_order": {"agree": 0, "disagree": 0, "too_close_to_tell": 3}, "mean_difference": 0.0567, "mean_absolute_difference_as_percent_of_the_mean_size": 11.5, "mean_absolute_difference_in_changes_between_members_as_percent_of_their_mean_size": 69.2}, "HSE06-D3 against r²SCAN+rVV10": {"on_each_member's_sign": {"agree": 3, "disagree": 0}, "on_each_pair's_order": {"agree": 2, "disagree": 0, "too_close_to_tell": 1}, "mean_difference": -0.13, "mean_absolute_difference_as_percent_of_the_mean_size": 26.4, "mean_absolute_difference_in_changes_between_members_as_percent_of_their_mean_size": 30.8}, "ωB97M-V against r²SCAN+rVV10": {"on_each_member's_sign": {"agree": 3, "disagree": 0}, "on_each_pair's_order": {"agree": 3, "disagree": 0}, "mean_difference": -0.02, "mean_absolute_difference_as_percent_of_the_mean_size": 4.1, "mean_absolute_difference_in_changes_between_members_as_percent_of_their_mean_size": 23.1}}}]}